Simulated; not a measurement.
{"formula": "FrCm2Cl8", "space_group": "Cmmm", "property": "plasma frequency and Fermi velocity", "method": {"name": "r²SCAN+rVV10", "program": "The DFT code and BoltzTraP2 26.3.1", "known_error": "In our tests on 28 metals, its plasma frequencies missed the measured ones by 13% in the median and were mostly too high, most of all in the magnets Fe and FeSn, at 1.7 and 2.6 times the measured."}, "notes": ["BoltzTraP2 interpolated the bands from 518 irreducible k-points. The sums over the Fermi surface are at 300 K, without spin–orbit coupling. The plasma frequency is Drude's, unscreened. All electrons are taken to have one mean free path λ, which isn't calculated. Correlations that make electrons heavier are left out.", "In reality an actinide's 5f bands are much changed by spin–orbit coupling and by correlation, which are left out, so these figures are only a rough guide wherever those bands reach the Fermi level.", "These are the figures of the magnetic order that is given, and can change much with that order.", "The remaining notes are on the crystal's structure and ground state.", "Nearly all the compounds of Cm and Fr from which the hull is built are copies of like elements' compounds, so a missing competing phase is likelier than usual.", "Without a U, r²SCAN+rVV10 can turn an insulating oxide or halide with moments into a metal."], "caution": "Some of these results are doubtful; see the notes after them.", "structure": {"cell": {"a": 8.493, "b": 13.748, "c": 5.323}, "sites": [["Fr", "2a", 0, 0, 0], ["Cm", "4j", 0, 0.305, 0.5], ["Cl", "4i", 0, 0.2638, 0], ["Cl", "4l", 0, 0.5, 0.2474], ["Cl", "8q", 0.1915, 0.1363, 0.5]], "relaxed_in": "r²SCAN+rVV10", "starting_structure": "a guess, made by putting other elements into another crystal's structure, with its cell estimated from like compounds, by learned potentials and a fit to DFT's volumes"}, "values": {"plasma_frequency_eV": 2.17, "rms_fermi_velocity_1e5_m_per_s": 10.8, "resistivity_times_mean_free_path_1e-16_ohm_m2": 113, "lowest_plasma_frequency_eV": 0.03, "highest_plasma_frequency_eV": 3.75, "resistivity_times_mean_free_path_along_best_axis_1e-16_ohm_m2": 37.7, "resistivity_times_mean_free_path_along_worst_axis_1e-16_ohm_m2": null}, "ground_state": {"method": "r²SCAN+rVV10", "program": "dft", "energy_above_hull_meV_per_atom": 18, "magnetic_order": "antiferromagnetic"}, "notes_on_the_results": {"notes": ["The plasma frequency is 3.75 eV along c, 0.04 along b and 0.03 along a, with a root mean square of 2.17. On their own k-mesh, these sums have 0.043 states per eV and atom at the Fermi level.", "The resistivity times λ is 37.7 × 10⁻¹⁶ Ω m² along c, over 100000 along b and over 100000 along a, with a harmonic mean of 113. A product of over 999 isn't given as a value, since it is only rough, and the k-mesh's noise can make it far too low.", "A plasma frequency under 0.2 eV may be mostly the k-mesh's noise.", "Its free electrons move almost only along one direction. Such a metal often opens a gap by a Peierls distortion, which needs a larger cell or less symmetry than the relaxation allows.", "The remaining notes are on the crystal's structure and ground state.", "The crystal's relaxation began in space group C2/m with 11 atoms in the primitive cell, and ended within 0.03 Å of the higher symmetry of space group Cmmm.", "The ground state's Fermi level lies about 1.4 eV below a gap of about 1.9 eV, with 1 hole between them for every 11 atoms.", "r²SCAN+rVV10 can choose the wrong magnetic order in a metal."]}, "run_times": {"this_property": ["r²SCAN+rVV10 single point with band energies, 5 runs (11 atoms, 288 k-points, spin-polarised): from 1.9 min (bands at 320 k-points) to 4.8 min (bands at 518 k-points) on 16 vCPUs, summing to 16 min.", "BoltzTraP2, band interpolation and Boltzmann transport, 3 runs (11 atoms, 2 bands): from 2 s (76 irreducible k-points) to 4 s (518 irreducible k-points) on 4 vCPUs, summing to 8 s.", "Together these used 4.4 vCPU-hours."]}}